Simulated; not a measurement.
{"material": "Pm-3m ScRh₃(110) on P4₂/mnm SnO₂(110)", "family": "metals on semiconductors and insulators", "design": {"substrate": "SnO2", "film": "ScRh3", "fit": 1}, "method": "One abrupt interface between two stoichiometric slabs in vacuum, at 0 K, with the film strained to the substrate. Indices are on the axes of each space group's standard setting. Each crystal was relaxed beforehand in r²SCAN+rVV10 in VASP. The learned potential PET-MAD ranked its faces and endings, and with D3 chose the arrangement, and but for magnetic metals and some other magnets set the film's thinning and inner displacements and each slab's far face, which DFT holds as they are. r²SCAN+rVV10 in our DFT code (PAW, 480 eV, dipole correction) relaxed up to 6 Å on each side of the interface, and the same atoms of each slab alone, for up to three pairs of endings. The values are those of the pair with the highest work of separation less the cost of its two cuts, which is the potential's less what the bare slabs gain in DFT. Band edges are those of the unstrained bulk crystals in HSE06, plus any spin–orbit shift from r²SCAN in VASP, lined up by the atoms' potentials in each slab's middle, and followed to the interface along any field there.", "check_against_measurements": {"summary": "The barriers were compared with published measurements on 249 pairs, whatever face was measured and with a pair's two barriers related by its measured gap, and were 0.45 eV off for electrons and 0.53 for holes (root mean square), with the largest misses on wide gaps. Their differences between two substrates under one metal beat predicting none, though for electrons only narrowly without the gaps of over 5 eV, but those between two metals on one substrate didn't: they were 0.44 eV off against 0.38, though 70% of those measured at 0.2 eV or more had the right sign. The works were compared with those of 62 pairs, mostly from liquid drops on ceramics or glass and then raised by 28% (the median by which the solid metals' calculated surface energies exceed their liquids' measured surface tensions), and were 0.76 J/m² too high on average, most of all on nitrides, SiC and diamond, and their differences were worse than predicting none (1.04 against 0.54 J/m²). The dipole is unchecked. Where two metals' barriers were calculated to differ by 0.65 eV or more, the measured difference was typically a third of that, so a ranking of metals is the calculation's, and may not hold in real contacts. The 25 electron barriers that were calculated at 0.6 eV or less, with 1.5 eV or more for holes, were 0.5 eV too low on average. About a fifth of the library was added after this comparison: most of its magnets, ordered alloys and semimetals, every crystal of over 24 atoms, and those with Pr, Nd or a noble gas. Eleven electron barriers with those metals, seven of them Cr's, were then 0.77 eV off, or 0.43 without Cr on BN, which was 2.2 eV too low. Three more were stopped unfinished.", "properties": {"electron barrier": {"bar": "missed, with an error in a change of substrate of 0.63 eV, against a bar of 0.40 and 1.31 for predicting no change", "least_change_taken_as_resolved": "0.65 eV"}, "hole barrier": {"bar": "missed, with an error in a change of substrate of 0.80 eV, against a bar of 0.40 and 1.71 for predicting no change", "least_change_taken_as_resolved": "0.8 eV"}}, "failed": {"a barrier's change between two metals on one substrate": "an error of 0.44 eV, against a bar of 0.40 and 0.38 for predicting no change", "work of separation": "an error in a change of 1.04 J/m², against a bar of 0.45 and 0.54 for predicting no change"}}, "known_limit": "Against measurements of liquid metals on crystals with a gap, this method's works of separation did worse than predicting no change. They are those of ideal, clean faces, and can be many times the measured ones, above all on diamond, SiC and nitrides.", "warnings": ["Nothing tests how far the two crystals would react in time, or whether this interface could be grown. Other faces, endings or oxygen contents can give very different values."], "caution": "Some of these results are doubtful; see the notes after them.", "substrate": {"formula": "SnO2", "space_group": "P4_2/mnm", "lattice_lengths_A": [4.752, 4.752, 3.205], "face": "(110)", "cells_in_the_ending": 1, "outer_planes_before_relaxing": "O, Sn₂O₂ at 1.3 Å, O at 2.6 Å", "on_the_relaxed_bare_face": "each element's outermost atom lies at a depth of 0.0 Å for O and 1.2 Å for Sn", "hse06_gap_eV": 2.85, "r2scan_rvv10_gap_without_spin_orbit_coupling_eV": 1.75, "spin_orbit_coupling_included": true, "bare_ionisation_energy_eV": 9.12, "bare_electron_affinity_eV": 6.27}, "film": {"formula": "ScRh3", "space_group": "Pm-3m", "lattice_lengths_A": [3.891, 3.891, 3.891], "face": "(110)", "cells_in_the_ending": 1, "outer_planes_before_relaxing": "ScRh, Rh₂ at 1.4 Å, ScRh at 2.8 Å", "on_the_relaxed_bare_face": "each element's outermost atom lies at a depth of 0.0 Å for Sc and 0.0 Å for Rh", "note": "The lattice lengths are the unstrained crystal's, and the bare levels the strained film's.", "bare_work_function_eV": 3.82}, "fit": "3 cells of ScRh₃(110) on 3 of SnO₂(110), with [1-11] along [1-10], in 64.6 Å² and 168 atoms; the film is strained by +0.9% and −0.3% in the plane and −0.1% along its normal", "values": {"electron_barrier_eV": -0.32, "hole_barrier_eV": 3.17, "work_of_separation_J_per_m2": 2.2, "shortest_distance_across_A": 2.03, "interface_dipole_eV": -2.13}, "standard_errors": {"electron_barrier_eV": 0.32, "hole_barrier_eV": 0.32, "interface_dipole_eV": 0.32}, "definitions": {"electron_barrier_eV": "The substrate's conduction edge less the Fermi level.", "hole_barrier_eV": "The Fermi level less the substrate's valence edge.", "work_of_separation_J_per_m2": "The energy to part the interface into two relaxed slabs, with the film still strained.", "shortest_distance_across_A": "The shortest distance between an atom of the substrate and one of the film.", "interface_dipole_eV": "How far joining raises the film's levels against the substrate's, from where a common vacuum level puts them.", "standard_errors": "Rough allowances for tied endings, a field in a slab, charge in r²SCAN's bands or a semimetal's gap on the k-mesh. They aren't statistical, and leave out the method's own error."}, "search": ["the learned potential PET-MAD, with D3's dispersion, relaxed 32 placings of 2 pairs of endings, and has a work of separation of 2.26 J/m² for this one", "SnO₂ ends, before relaxing and in one cell of its face, in O, Sn₂O₂ at 1.3 Å, O at 2.6 Å", "ScRh₃ ends, before relaxing and in one cell of its face, in ScRh, Rh₂ at 1.4 Å, ScRh at 2.8 Å"], "other_endings": ["in the same DFT with ScRh₃ ending in Rh₂, ScRh at 1.4 Å, Rh₂ at 2.8 Å, which ranks 0.15 J/m² behind: electron barrier −0.16 eV, hole barrier 3.02 eV, dipole −1.66 eV and work of separation 2.04 J/m², with a bare work function of 4.44 eV for ScRh₃ and Rh–O nearest across (its joined cell's furthest atom, of Sc, moved 0.34 Å; less sure, for charge in r²SCAN's own bands and a negative barrier)"], "bonding": "shortest distance across 2.03 Å (Rh–O, the film's atom first); contacts within 1.17 times their covalent radii and 0.7 Å of both atoms' shortest: Rh–O 3.1 per nm² at 2.03–2.21 Å, Sc–O 9.3 per nm² at 2.17–2.39 Å, Rh–Sn 3.1 per nm² at 2.68–2.86 Å", "structure": {"cell_A": [[0.0, 6.72, 0.0], [-9.614, 0.0, 0.0], [0.0, 0.0, 46.08]], "symbols": "O Sn Sn O O O O Sn Sn O O O O Sn Sn O O O O Sn Sn O O O O Sn Sn O O O O Sn Sn O O O O Sn Sn O O O O Sn Sn O O O O Sn Sn O O O O Sn Sn O O O O Sn Sn O O O O Sn Sn O O O O Sn Sn O O O O Sn Sn O O O O Sn Sn O O O O Sn Sn O O O O Sn Sn O O O O Sn Sn O O O Rh Rh Sc Rh Rh Rh Sc Rh Rh Rh Sc Rh Rh Rh Sc Rh Rh Rh Sc Rh Rh Rh Sc Rh Rh Rh Sc Rh Rh Rh Sc Rh Rh Rh Sc Rh Rh Rh Sc Rh Rh Rh Sc Rh Rh Rh Sc Rh Rh Rh Sc Rh Rh Rh Sc Rh Rh Rh Sc Rh", "substrate_atoms": 108, "positions_from_the_learned_potential_A": [[-6.41, 0.0, 6.52], [-6.41, 3.36, 7.96], [-4.81, 6.72, 7.69], [-4.81, 2.11, 7.7], [-4.81, 4.6, 7.7], [-6.41, 6.72, 9.14], [-6.41, 3.36, 9.95], [-6.41, 6.72, 11.18], [-4.81, 3.36, 11.27], [-4.81, 5.4, 11.23], [-4.81, 1.31, 11.23], [-6.41, 3.36, 12.53], [-6.41, 0.0, 13.28], [-6.41, 3.36, 14.58], [-4.81, 0.0, 14.58], [-4.81, 2.05, 14.58], [-4.81, 4.67, 14.58], [-6.41, 0.0, 15.89], [-6.41, 3.36, 16.64], [-6.41, 0.0, 17.94], [-4.81, 3.36, 17.94], [-4.81, 5.41, 17.94], [-4.81, 1.31, 17.94], [-6.41, 3.36, 19.25], [-6.41, 0.0, 20.0], [-6.4, 3.36, 21.23], [-4.82, 6.7, 21.25], [-4.8, 2.05, 21.39], [-4.8, 4.65, 21.3], [-6.36, 6.66, 22.68], [-6.37, 3.46, 23.26], [-6.42, 6.69, 24.78], [-4.81, 3.43, 24.5], [-4.74, 5.44, 24.72], [-4.77, 1.34, 24.88], [-6.4, 3.27, 25.91], [-3.21, 0.0, 6.52], [-3.21, 3.36, 7.96], [-1.6, 6.72, 7.69], [-1.6, 2.11, 7.7], [-1.6, 4.6, 7.7], [-3.2, 6.72, 9.14], [-3.21, 3.36, 9.95], [-3.2, 6.72, 11.18], [-1.6, 3.36, 11.27], [-1.6, 5.4, 11.23], [-1.6, 1.31, 11.23], [-3.2, 3.36, 12.53], [-3.2, 0.0, 13.28], [-3.2, 3.36, 14.58], [-1.6, 0.0, 14.58], [-1.6, 2.05, 14.58], [-1.6, 4.67, 14.58], [-3.2, 0.0, 15.89], [-3.2, 3.36, 16.64], [-3.2, 0.0, 17.94], [-1.6, 3.36, 17.94], [-1.6, 5.41, 17.94], [-1.6, 1.31, 17.94], [-3.2, 3.36, 19.25], [-3.2, 0.0, 20.0], [-3.2, 3.36, 21.27], [-1.58, 6.72, 21.27], [-1.61, 2.05, 21.34], [-1.61, 4.67, 21.28], [-3.2, 6.68, 22.56], [-3.14, 3.47, 23.36], [-3.22, 0.03, 24.51], [-1.63, 3.39, 24.77], [-1.76, 5.46, 25.23], [-1.72, 1.35, 24.69], [-3.38, 3.14, 25.99], [-0.0, 0.0, 6.52], [-0.0, 3.36, 7.96], [-8.01, 6.72, 7.69], [-8.01, 2.11, 7.7], [-8.01, 4.6, 7.7], [-9.61, 6.72, 9.14], [-0.0, 3.36, 9.95], [-0.0, 6.72, 11.18], [-8.01, 3.36, 11.27], [-8.01, 5.4, 11.23], [-8.01, 1.31, 11.23], [0.0, 3.36, 12.53], [0.0, 0.0, 13.28], [0.0, 3.36, 14.58], [-8.01, 0.0, 14.58], [-8.01, 2.05, 14.58], [-8.01, 4.67, 14.58], [0.0, 0.0, 15.89], [0.0, 3.36, 16.64], [0.0, 0.0, 17.94], [-8.01, 3.36, 17.94], [-8.01, 5.41, 17.94], [-8.01, 1.31, 17.94], [0.0, 3.36, 19.25], [0.0, 0.0, 20.0], [-0.03, 3.37, 21.27], [-8.02, 6.72, 21.38], [-8.03, 2.06, 21.4], [-8.02, 4.66, 21.36], [-0.05, 6.66, 22.73], [-0.13, 3.45, 23.35], [-9.53, 0.16, 24.87], [-8.02, 3.32, 24.39], [-8.02, 5.32, 24.84], [-7.91, 1.33, 24.35], [-9.47, 3.31, 25.94], [-7.26, 1.8, 39.56], [-8.81, 6.34, 39.56], [-8.03, 4.08, 38.33], [-6.43, 6.32, 38.37], [-8.85, 6.31, 36.95], [-7.22, 1.85, 36.95], [-6.43, 6.32, 35.6], [-8.04, 4.08, 35.58], [-7.24, 1.84, 34.22], [-8.84, 6.32, 34.22], [-8.04, 4.08, 32.85], [-6.43, 6.32, 32.85], [-8.85, 6.31, 31.46], [-7.23, 1.84, 31.49], [-6.44, 6.34, 30.22], [-8.03, 4.05, 30.07], [-7.23, 1.83, 28.77], [-8.79, 6.3, 28.74], [-7.93, 4.08, 27.29], [-6.4, 6.44, 27.44], [-0.85, 4.04, 39.56], [-2.4, 1.86, 39.56], [-1.62, 6.32, 38.33], [-0.02, 1.84, 38.37], [-2.44, 1.83, 36.95], [-0.81, 4.09, 36.95], [-0.02, 1.84, 35.6], [-1.63, 6.32, 35.58], [-0.83, 4.08, 34.22], [-2.43, 1.84, 34.22], [-1.63, 6.32, 32.85], [-0.02, 1.84, 32.85], [-2.42, 1.82, 31.45], [-0.81, 4.06, 31.46], [-0.02, 1.8, 30.12], [-1.63, 6.3, 30.07], [-0.79, 4.01, 28.77], [-2.4, 1.86, 28.73], [-1.55, 6.26, 27.41], [-9.54, 1.67, 27.36], [-4.05, 6.28, 39.56], [-5.61, 4.1, 39.56], [-4.83, 1.84, 38.33], [-3.23, 4.08, 38.37], [-5.64, 4.07, 36.95], [-4.02, 6.33, 36.95], [-3.23, 4.08, 35.6], [-4.83, 1.84, 35.58], [-4.03, 6.32, 34.22], [-5.63, 4.08, 34.22], [-4.83, 1.84, 32.85], [-3.23, 4.08, 32.85], [-5.64, 4.08, 31.5], [-4.03, 6.34, 31.46], [-3.23, 4.07, 30.22], [-4.83, 1.88, 30.03], [-4.08, 6.42, 28.69], [-5.63, 4.17, 28.82], [-4.93, 2.03, 27.18], [-3.22, 4.29, 27.65]], "relaxed_positions_A": [[-6.41, 0.0, 6.52], [-6.41, 3.36, 7.96], [-4.81, 6.72, 7.69], [-4.81, 2.11, 7.7], [-4.81, 4.6, 7.7], [-6.41, 6.72, 9.14], [-6.41, 3.36, 9.95], [-6.41, 6.72, 11.18], [-4.81, 3.36, 11.27], [-4.81, 5.4, 11.23], [-4.81, 1.31, 11.23], [-6.41, 3.36, 12.53], [-6.41, 0.0, 13.28], [-6.41, 3.36, 14.58], [-4.81, 0.0, 14.58], [-4.81, 2.05, 14.58], [-4.81, 4.67, 14.58], [-6.41, 0.0, 15.89], [-6.41, 3.36, 16.64], [-6.41, 0.0, 17.94], [-4.81, 3.36, 17.94], [-4.81, 5.41, 17.94], [-4.81, 1.31, 17.94], [-6.41, 3.36, 19.25], [-6.41, 0.0, 20.0], [-6.41, 3.36, 21.23], [-4.8, 6.7, 21.33], [-4.8, 2.05, 21.36], [-4.79, 4.65, 21.28], [-6.4, 6.65, 22.64], [-6.4, 3.47, 23.24], [-6.45, 6.7, 24.75], [-4.82, 3.47, 24.46], [-4.81, 5.44, 24.63], [-4.92, 1.42, 24.73], [-6.42, 3.29, 25.91], [-3.21, 0.0, 6.52], [-3.21, 3.36, 7.96], [-1.6, 6.72, 7.69], [-1.6, 2.11, 7.7], [-1.6, 4.6, 7.7], [-3.2, 6.72, 9.14], [-3.21, 3.36, 9.95], [-3.2, 6.72, 11.18], [-1.6, 3.36, 11.27], [-1.6, 5.4, 11.23], [-1.6, 1.31, 11.23], [-3.2, 3.36, 12.53], [-3.2, 0.0, 13.28], [-3.2, 3.36, 14.58], [-1.6, 0.0, 14.58], [-1.6, 2.05, 14.58], [-1.6, 4.67, 14.58], [-3.2, 0.0, 15.89], [-3.2, 3.36, 16.64], [-3.2, 0.0, 17.94], [-1.6, 3.36, 17.94], [-1.6, 5.41, 17.94], [-1.6, 1.31, 17.94], [-3.2, 3.36, 19.25], [-3.2, 0.0, 20.0], [-3.19, 3.36, 21.28], [-1.6, 6.72, 21.34], [-1.6, 2.05, 21.3], [-1.61, 4.67, 21.24], [-3.2, 6.7, 22.68], [-3.13, 3.49, 23.33], [-3.24, 0.11, 24.79], [-1.58, 3.37, 24.71], [-1.53, 5.39, 25.15], [-1.57, 1.38, 24.46], [-3.34, 3.07, 25.9], [-0.0, 0.0, 6.52], [-0.0, 3.36, 7.96], [-8.01, 6.72, 7.69], [-8.01, 2.11, 7.7], [-8.01, 4.6, 7.7], [-9.61, 6.72, 9.14], [-0.0, 3.36, 9.95], [-0.0, 6.72, 11.18], [-8.01, 3.36, 11.27], [-8.01, 5.4, 11.23], [-8.01, 1.31, 11.23], [0.0, 3.36, 12.53], [0.0, 0.0, 13.28], [0.0, 3.36, 14.58], [-8.01, 0.0, 14.58], [-8.01, 2.05, 14.58], [-8.01, 4.67, 14.58], [0.0, 0.0, 15.89], [0.0, 3.36, 16.64], [0.0, 0.0, 17.94], [-8.01, 3.36, 17.94], [-8.01, 5.41, 17.94], [-8.01, 1.31, 17.94], [0.0, 3.36, 19.25], [0.0, 0.0, 20.0], [-0.01, 3.38, 21.27], [-8.02, 6.71, 21.34], [-8.02, 2.06, 21.34], [-8.01, 4.66, 21.27], [-0.01, 6.63, 22.67], [-0.06, 3.48, 23.3], [-9.57, 0.12, 24.77], [-8.01, 3.32, 24.41], [-8.05, 5.34, 24.83], [-7.96, 1.32, 24.36], [-9.45, 3.26, 25.94], [-7.24, 1.68, 39.5], [-8.8, 6.22, 39.5], [-8.01, 3.96, 38.27], [-6.41, 6.2, 38.31], [-8.83, 6.19, 36.89], [-7.21, 1.73, 36.89], [-6.42, 6.2, 35.54], [-8.02, 3.96, 35.52], [-7.22, 1.72, 34.16], [-8.82, 6.2, 34.16], [-8.02, 3.96, 32.79], [-6.42, 6.2, 32.79], [-8.84, 6.19, 31.42], [-7.23, 1.72, 31.42], [-6.45, 6.22, 30.18], [-8.02, 3.92, 30.02], [-7.22, 1.69, 28.69], [-8.77, 6.17, 28.67], [-7.93, 4.0, 27.29], [-6.35, 6.32, 27.4], [-0.83, 3.92, 39.5], [-2.39, 1.74, 39.5], [-1.61, 6.2, 38.27], [-0.0, 1.72, 38.31], [-2.42, 1.71, 36.89], [-0.8, 3.97, 36.89], [-0.01, 1.72, 35.54], [-1.61, 6.2, 35.52], [-0.81, 3.96, 34.16], [-2.41, 1.72, 34.16], [-1.61, 6.2, 32.79], [-0.01, 1.72, 32.79], [-2.4, 1.7, 31.41], [-0.79, 3.93, 31.41], [-0.03, 1.67, 30.05], [-1.62, 6.17, 30.0], [-0.79, 3.87, 28.7], [-2.41, 1.75, 28.65], [-1.56, 6.15, 27.32], [-9.51, 1.5, 27.27], [-4.04, 6.16, 39.5], [-5.59, 3.98, 39.5], [-4.81, 1.72, 38.27], [-3.21, 3.96, 38.31], [-5.62, 3.95, 36.89], [-4.0, 6.21, 36.89], [-3.21, 3.96, 35.54], [-4.81, 1.72, 35.52], [-4.01, 6.2, 34.16], [-5.62, 3.96, 34.16], [-4.82, 1.72, 32.79], [-3.21, 3.96, 32.79], [-5.62, 3.97, 31.44], [-4.02, 6.2, 31.39], [-3.19, 3.92, 30.17], [-4.82, 1.76, 29.96], [-4.06, 6.29, 28.68], [-5.6, 4.05, 28.78], [-4.96, 1.92, 27.07], [-3.23, 4.17, 27.59]], "largest_force_eV_per_A": 0.053}, "notes_on_the_results": {"warnings": ["The Fermi level has reached r²SCAN's own conduction band, whose carriers hold it back, so the barriers are less sure. The edges are read just behind the relaxed atoms.", "A negative barrier's size isn't reliable, since the edges were corrected after the charge had settled, and the k-mesh misses the band's extremum. It means that there is little or no barrier, and that the other is about the gap."]}, "run_times": ["structure search with the learned potential PET-MAD and D3 (168 atoms): 393 s on 16 vCPUs (AMD EPYC).", "r²SCAN+rVV10 potentials and edges of a bulk crystal in our DFT code (6 atoms): 6 s on 16 vCPUs (Intel Xeon).", "HSE06 band edges of a bulk crystal in our DFT code (6 atoms): 5 s on 16 vCPUs (AMD EPYC).", "r²SCAN+rVV10 relaxation of a slab in our DFT code, 5 runs (60 to 168 atoms): 51 to 1,501 s each on 16 vCPUs (AMD EPYC, Intel Xeon).", "r²SCAN+rVV10 single point of a slab in our DFT code, 2 runs (168 atoms): 344 to 352 s each on 60 vCPUs (AMD EPYC, Intel Xeon).", "r²SCAN+rVV10 single point of a slab in our DFT code, 3 runs (60 to 108 atoms): 82 to 133 s each on 16 vCPUs (AMD EPYC)."]}